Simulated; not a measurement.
{"formula": "Ba2Zn15In2", "space_group": "R-3m", "property": "Bader charges", "method": {"name": "r²SCAN, with Bader's analysis of the density", "program": "our DFT code", "known_error": "In our tests on over 100 crystals, our DFT code's and VASP's mean charges of an element differed by 0.01 e in the median, and by about 0.3 e at most, in perchlorates, where our DFT code's match a calculation with all the electrons."}, "notes": ["Sites are numbered by element in the order of the structure's list, and are given only where an element's atoms differ by 0.05 e or more.", "A Bader charge is not an oxidation state: in a salt it's usually smaller, and in an alloy it also counts how the atoms share the space.", "Our own script averages the atoms' charges, and gives any maximum of the density on a bond between two like atoms of a non-metal or metalloid to those atoms.", "Electrons between the atoms, as in an electride, count as an atom's unless the density has a maximum there."], "structure": {"cell": {"a": 9.415, "c": 13.621}, "sites": [["Ba", "6c", 0, 0, 0.3426], ["Zn", "9d", 0.5, 0, 0.5], ["Zn", "18f", 0.2926, 0, 0], ["Zn", "18h", 0.163, 0.837, 0.4925], ["In", "6c", 0, 0, 0.1035]], "relaxed_in": "r²SCAN", "starting_structure": "a guess, made by putting other elements into a known structure and scaling its cell"}, "values": {"mean_charges_e": {"Ba": 1.1, "Zn": -0.14, "In": -0.08}, "charges_of_unlike_sites_e": {"Zn1": -0.09, "Zn2": -0.14, "Zn3": -0.16}, "mean_basin_volumes_Å3": {"Ba": 24.9, "Zn": 17.1, "In": 21.0}}, "ground_state": {"method": "r²SCAN", "program": "our DFT code", "energy_above_hull_meV_per_atom": 116, "magnetic_order": "none"}, "run_times": {"this_property": ["Our DFT code, r²SCAN single point with Bader charges (19 atoms, 7×7×7 k-mesh): 27 s on 16 vCPUs (Intel Xeon)."]}}